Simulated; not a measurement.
{"formula": "Sc3Ru3SiSb2", "space_group": "P-62m", "property": "Bader charges", "method": {"name": "r²SCAN, with Bader's analysis of the density", "program": "our DFT code", "known_error": "In our tests on over 100 crystals, our DFT code's and VASP's mean charges of an element differed by 0.01 e in the median, and by about 0.3 e at most, in perchlorates, where our DFT code's match a calculation with all the electrons."}, "notes": ["A Bader charge is not an oxidation state: in a salt it's usually smaller, and in an alloy it also counts how the atoms share the space.", "Our own script averages the atoms' charges, and gives any maximum of the density on a bond between two like atoms of a non-metal or metalloid to those atoms.", "Electrons between the atoms, as in an electride, count as an atom's unless the density has a maximum there.", "The values leave out spin–orbit coupling."], "values": {"mean_charges_e": {"Sc": 1.56, "Ru": -0.84, "Si": 0.1, "Sb": -1.14}, "mean_basin_volumes_Å3": {"Sc": 10.7, "Ru": 20.3, "Si": 12.9, "Sb": 26.2}}, "structure": {"cell": {"a": 7.013, "c": 3.719}, "sites": [["Sc", "3f", 0.3844, 0, 0], ["Ru", "3g", 0.7679, 0, 0.5], ["Si", "1a", 0, 0, 0], ["Sb", "2d", "1/3", "2/3", 0.5]], "relaxed_in": "r²SCAN", "starting_structure": "a guess, made by putting other elements into another crystal's structure, and relaxing or resizing it with learned potentials"}, "ground_state": {"method": "r²SCAN", "program": "our DFT code", "energy_above_hull_meV_per_atom": 0, "magnetic_order": "none"}, "run_times": {"this_property": ["Our DFT code, r²SCAN single point with Bader charges (9 atoms, 637 k-points): 31 s on 4 vCPUs (Intel Xeon)."]}}